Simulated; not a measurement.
{"formula": "Gd3ScO6", "space_group": "R-3", "property": "surface energy and band edges", "of": {"face": "(1 1 -2 0)", "terminations": ["O, with Gd at 0.16 Å, O at 0.51 Å and Gd at 0.75 Å beneath it as cut", "O, with O at 0.84 Å beneath it as cut"]}, "method": {"name": "r²SCAN on a slab", "program": "dft"}, "notes": ["The cut isn't flat, but goes round some atoms.", "The cut breaks 13.1 Gd–O (2.29 to 2.37 Å) and 3.3 Sc–O (2.11 to 2.15 Å) bonds per nm², for the two new faces together.", "The slab's two sides differ, so its energy and stress are their means, and any pair of numbers is in the order of the terminations.", "The slab is bare and stoichiometric. A learned potential (PET-OMat, with Tb for Gd) chose its cut.", "The remaining notes are on the crystal's structure and ground state.", "The gap in r²SCAN is typically 20 to 30% too narrow, by our tests.", "r²SCAN can choose the wrong magnetic order, or give one to a crystal that really has none."], "caution": "Some of these results are doubtful; see the notes after them.", "structure": {"cell": {"a": 9.583, "c": 11.069}, "sites": [["Gd", "18f", 0.0408, 0.2669, 0.2057], ["Sc", "3a", 0, 0, 0], ["Sc", "3b", 0, 0, 0.5], ["O", "18f", 0.0277, 0.1845, 0.8814], ["O", "18f", 0.0281, 0.2074, 0.404]], "relaxed_in": "r²SCAN", "starting_structure": "a guess, made by putting other elements into another crystal's structure, and relaxing or resizing it with learned potentials", "slab": {"atoms": 100, "thickness_A": 24.0, "surface_cell": {"a": 6.65, "b": 9.22, "gamma": 93.2}}}, "values": {"mean_surface_energy_J_per_m2": null, "ionisation_energy_eV": null, "electron_affinity_eV": null}, "ground_state": {"method": "r²SCAN", "program": "dft", "energy_above_hull_meV_per_atom": 0, "magnetic_order": "antiferromagnetic"}, "notes_on_the_results": {"notes": ["As cut, the slab has an electric field inside, from a polar cut or from charge that passes between its sides, and it wasn't relaxed. Another termination of this face needn't have one. Such a field tilts a slab's levels, and makes its energy depend on its thickness. So its figures are unreliable, and none is given as a value."], "on_the_method": {"known_error": "None applies, since it gives no value."}}, "run_times": {"this_property": ["The learned potential PET-OMat, first guess at the structure, which DFT may not use (20 atoms): 15 s on 4 vCPUs (AMD EPYC).", "The learned potential PET-OMat, screening and relaxations of candidate slabs, 6 runs: from 17 s (at most 96 atoms) to 3.4 min (at most 96 atoms, 12 faces) on 16 vCPUs, summing to 13 min.", "r²SCAN relaxation in a fixed cell, 6 runs (spin-polarised, cell with vacuum): from 2.1 min (60 atoms, 6 k-points, 7 steps) to 9.5 min (160 atoms, 3 k-points, 7 steps) on 16 vCPUs (AMD EPYC), summing to 32 min.", "r²SCAN single point, 17 runs (spin-polarised): from 13 s (20 atoms, 4×4×4 k-mesh) to 10 min (100 atoms, 12 k-points, cell with vacuum) on 16 vCPUs (AMD EPYC), summing to 61 min.", "r²SCAN single point (20 atoms, 48 k-points, spin-polarised): 61 s on 4 vCPUs (AMD EPYC).", "r²SCAN single point, 2 runs (spin-polarised, cell with vacuum): 9.1 min (60 atoms, 81 k-points) and 48 min (100 atoms, 54 k-points) on 32 vCPUs.", "r²SCAN single point with band energies, 3 runs (spin-polarised, cell with vacuum): from 8.7 min (100 atoms, 12 k-points, bands at 17 k-points) to 12 min (160 atoms, 4 k-points, bands at 11 k-points) on 16 vCPUs (AMD EPYC), summing to 33 min.", "r²SCAN single point with band energies, 2 runs (20 atoms, bands at 1 k-point, spin-polarised): 21 s (3×3×3 k-mesh) and 25 s (32 k-points) on 4 vCPUs (AMD EPYC).", "HSE06 single point with band energies (20 atoms, 3×3×3 k-mesh, bands at 3 k-points, spin-polarised): 71 s on 16 vCPUs (AMD EPYC).", "HSE06 single point, 3 runs (spin-polarised, cell with vacuum): from 60 min (60 atoms, 4 k-points) to 4.1 h (80 atoms, 4 k-points) on 32 vCPUs, summing to 8.4 h.", "Together these used 338 vCPU-hours.", "These runs were for 5 cuts of its faces together."]}}